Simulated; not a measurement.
{"series": "Adsorption of compounds of Al on fluorinated wurtzite ZnO(10-10), with 11.9 F per nm², beyond DFT", "what_changes": "the ligands", "about": "These values are gathered from the members' own records, and the series may have further members that aren't given here. A pair of members is compared in the methods that have both. The methods disagree on it if two put it in opposite orders, each by more than any stated margin, and it's otherwise too close to tell if one is within that margin. Signs are counted likewise. A percentage is null where the mean size is within the margin. Agreement between methods doesn't show that they're right.", "quantities": [{"quantity": "adsorption energy, in eV", "methods_and_checks": ["Plane-wave PAW DFT, with one adsorbate in a periodic slab's cell. A learned potential proposed the poses, r²SCAN+rVV10 relaxed the best, and the other functionals took its lowest structure, which they relaxed again on metals and left as it was elsewhere, so another form may be lower in them. Each value is for the lowest structure found in which the adsorbate stays whole, counted from the clean slab and the free adsorbate, and is negative for binding. A member that reacted in every start, or in effect in its lowest structure, is missing. Reactions weren't searched for and no barrier was calculated, so a member with no remark on a lower product may be only metastable too. Members can also differ in their cell, as each one's coverage shows, and unlike surfaces in their slab's thickness and in how fully they're ended. The methods beyond DFT are single points on r²SCAN+rVV10's structures. The RPA takes the whole slab and PBEsol's orbitals, and rSE adds renormalised single excitations. A CCSD(T)-corrected value is RPA+rSE's on the slab, or failing that r²SCAN+rVV10's, plus CCSD(T)'s difference from it on a capped cluster."], "members": [{"member": "AlCl3", "note": "0.7 per nm²; Al bonded to the surface's O at 1.74 Å, with 2 Zn–F and 1 Zn–O bonds of the slab opened; counted from a metastable form of the clean slab; counted from the monomer, though its vapour can be largely dimers; the search also met a lower product of a reaction, at -3.04 eV in r²SCAN+rVV10; in r²SCAN+rVV10 its class is unchecked against measurements; in RPA+rSE its class is unchecked against measurements", "RPA+rSE": -2.22, "RPA": -1.76, "r²SCAN+rVV10": -2.4, "rev-vdW-DF2": -1.62, "RPBE-D3": -1.13, "HSE06-D3": -2.15, "ωB97M-V": -2.3}, {"member": "AlMe2Cl", "note": "0.7 per nm²; Al bonded to the surface's F at 1.77 Å, with 1 Zn–F bond of the slab opened; counted from a metastable form of the clean slab; counted from the monomer, though its vapour can be largely dimers; the search also met a lower product of a reaction, at -2.41 eV in r²SCAN+rVV10; in r²SCAN+rVV10 its class is unchecked against measurements; in RPA+rSE its class is unchecked against measurements", "RPA+rSE": -1.87, "RPA": -1.65, "r²SCAN+rVV10": -2.05, "rev-vdW-DF2": -1.69, "RPBE-D3": -1.57, "HSE06-D3": -1.95, "ωB97M-V": -1.99}, {"member": "AlMe3", "note": "0.7 per nm²; Al bonded to the surface's F at 1.78 Å, with 1 Zn–O bond of the slab opened; counted from a metastable form of the clean slab; counted from the monomer, though its vapour can be largely dimers; in r²SCAN+rVV10 its class is unchecked against measurements; in RPA+rSE its class is unchecked against measurements", "RPA+rSE": -1.33, "RPA": -1.28, "r²SCAN+rVV10": -1.64, "rev-vdW-DF2": -1.49, "RPBE-D3": -1.45, "HSE06-D3": -1.6, "ωB97M-V": -1.55}], "agreement": {"margin": 0.05, "all methods": {"on_each_member's_sign": {"agree": 3, "disagree": 0}, "on_each_pair's_order": {"agree": 1, "disagree": 2}}, "RPA against RPA+rSE": {"on_each_member's_sign": {"agree": 3, "disagree": 0}, "on_each_pair's_order": {"agree": 3, "disagree": 0}, "mean_difference": 0.243, "mean_absolute_difference_as_percent_of_the_mean_size": 13.5, "mean_absolute_difference_in_changes_between_members_as_percent_of_their_mean_size": 46.1}, "r²SCAN+rVV10 against RPA+rSE": {"on_each_member's_sign": {"agree": 3, "disagree": 0}, "on_each_pair's_order": {"agree": 3, "disagree": 0}, "mean_difference": -0.223, "mean_absolute_difference_as_percent_of_the_mean_size": 12.4, "mean_absolute_difference_in_changes_between_members_as_percent_of_their_mean_size": 14.6}, "rev-vdW-DF2 against RPA+rSE": {"on_each_member's_sign": {"agree": 3, "disagree": 0}, "on_each_pair's_order": {"agree": 2, "disagree": 1}, "mean_difference": 0.207, "mean_absolute_difference_as_percent_of_the_mean_size": 17.3, "mean_absolute_difference_in_changes_between_members_as_percent_of_their_mean_size": 85.4}, "RPBE-D3 against RPA+rSE": {"on_each_member's_sign": {"agree": 3, "disagree": 0}, "on_each_pair's_order": {"agree": 1, "disagree": 2}, "mean_difference": 0.423, "mean_absolute_difference_as_percent_of_the_mean_size": 27.9, "mean_absolute_difference_in_changes_between_members_as_percent_of_their_mean_size": 136.0}, "HSE06-D3 against RPA+rSE": {"on_each_member's_sign": {"agree": 3, "disagree": 0}, "on_each_pair's_order": {"agree": 3, "disagree": 0}, "mean_difference": -0.0933, "mean_absolute_difference_as_percent_of_the_mean_size": 7.7, "mean_absolute_difference_in_changes_between_members_as_percent_of_their_mean_size": 38.2}, "ωB97M-V against RPA+rSE": {"on_each_member's_sign": {"agree": 3, "disagree": 0}, "on_each_pair's_order": {"agree": 3, "disagree": 0}, "mean_difference": -0.14, "mean_absolute_difference_as_percent_of_the_mean_size": 7.7, "mean_absolute_difference_in_changes_between_members_as_percent_of_their_mean_size": 15.7}}}]}